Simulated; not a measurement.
{"series": "Single impacts of He on bare W(100), along the normal, aimed at point 30 of an evenly scattered sequence", "what_changes": "the impact's energy", "about": "These values are gathered from the members' own records, and the series may have further members that aren't given here. A pair of members is compared in the methods that have both. The methods disagree on it if two put it in opposite orders, each by more than any stated margin, and it's otherwise too close to tell if one is within that margin. Signs are counted likewise. A percentage is null where the mean size is within the margin. Agreement between methods doesn't show that they're right.", "quantities": [{"quantity": "the projectile's greatest depth beneath the host's highest atom, in Å", "methods_and_checks": ["Each value is from one trajectory of a neutral atom into a slab at rest, by Born–Oppenheimer dynamics in VASP in the functional that is named. In r²SCAN this method passed our check against measured scattering and trapping of noble gases on Pt and W, which doesn't test damage or sputtering."], "members": [{"member": "8 eV", "r²SCAN": 0.7}, {"member": "15 eV", "note": "Its own record lists a doubt.", "r²SCAN": 3.28}, {"member": "25 eV", "r²SCAN": 8.85}]}, {"quantity": "the greatest kinetic energy of any of the slab's atoms, in eV", "methods_and_checks": ["Each value is from one trajectory of a neutral atom into a slab at rest, by Born–Oppenheimer dynamics in VASP in the functional that is named. In r²SCAN this method passed our check against measured scattering and trapping of noble gases on Pt and W, which doesn't test damage or sputtering."], "members": [{"member": "8 eV", "r²SCAN": 0.3}, {"member": "15 eV", "note": "Its own record lists a doubt.", "r²SCAN": 1.27}, {"member": "25 eV", "r²SCAN": 1.69}]}, {"quantity": "the potential energy at the step with the greatest force on the projectile, in eV", "methods_and_checks": ["Single points in VASP on structures from one r²SCAN trajectory for each member, counted from the slab at rest and the projectile far away. All the methods share those structures, and what an impact leaves is partly chance, so their agreement doesn't make a jump between members a trend. No such energy has been checked against a measurement."], "members": [{"member": "8 eV", "r²SCAN": 6.58, "r²SCAN+rVV10": 6.52, "PBEsol": 6.2, "RPBE": 7.03}, {"member": "15 eV", "note": "Its own record lists a doubt.", "r²SCAN": 13.54, "r²SCAN+rVV10": 13.44, "PBEsol": 12.94, "RPBE": 13.91}, {"member": "25 eV", "r²SCAN": 22.33, "r²SCAN+rVV10": 22.28, "PBEsol": 21.78, "RPBE": 22.89}], "agreement": {"margin": 0.2, "all methods": {"on_each_member's_sign": {"agree": 3, "disagree": 0}, "on_each_pair's_order": {"agree": 3, "disagree": 0}}, "r²SCAN+rVV10 against r²SCAN": {"on_each_member's_sign": {"agree": 3, "disagree": 0}, "on_each_pair's_order": {"agree": 3, "disagree": 0}, "mean_difference": -0.07, "mean_absolute_difference_as_percent_of_the_mean_size": 0.5, "mean_absolute_difference_in_changes_between_members_as_percent_of_their_mean_size": 0.3}, "PBEsol against r²SCAN": {"on_each_member's_sign": {"agree": 3, "disagree": 0}, "on_each_pair's_order": {"agree": 3, "disagree": 0}, "mean_difference": -0.51, "mean_absolute_difference_as_percent_of_the_mean_size": 3.6, "mean_absolute_difference_in_changes_between_members_as_percent_of_their_mean_size": 1.4}, "RPBE against r²SCAN": {"on_each_member's_sign": {"agree": 3, "disagree": 0}, "on_each_pair's_order": {"agree": 3, "disagree": 0}, "mean_difference": 0.46, "mean_absolute_difference_as_percent_of_the_mean_size": 3.3, "mean_absolute_difference_in_changes_between_members_as_percent_of_their_mean_size": 1.2}}}, {"quantity": "the lasting energy of the relaxed slab and of all that left it, in eV", "methods_and_checks": ["Single points in VASP on structures from one r²SCAN trajectory for each member, counted from the slab at rest and the projectile far away. All the methods share those structures, and what an impact leaves is partly chance, so their agreement doesn't make a jump between members a trend. No such energy has been checked against a measurement. The periodic cells are small, which can change what leaves and the damage. Such cells were tested against much larger ones with Ar, on a learned potential. Where either cell lost an atom off its top, both lost as many in about 70%. The counts of broken bonds differed by 28% of their mean. Bonds are judged by distance."], "members": [{"member": "8 eV", "note": "No bond is left broken or new."}, {"member": "15 eV", "note": "One k-point couples the damage to its periodic images, so each method's value includes -0.01 eV, by which a shifted 2×2 mesh changes r²SCAN's on the same structures. Its own record lists a doubt.", "r²SCAN": -0.01, "r²SCAN+rVV10": -0.02, "PBEsol": -0.03, "RPBE": 0.01}, {"member": "25 eV", "note": "One k-point couples the damage to its periodic images, so each method's value includes +0.13 eV, by which a shifted 2×2 mesh changes r²SCAN's on the same structures.", "r²SCAN": 6.21, "r²SCAN+rVV10": 6.18, "PBEsol": 5.86, "RPBE": 6.54}], "agreement": {"margin": 0.3, "all methods": {"on_each_member's_sign": {"agree": 1, "disagree": 0, "too_close_to_tell": 1}, "on_each_pair's_order": {"agree": 1, "disagree": 0}}, "r²SCAN+rVV10 against r²SCAN": {"on_each_member's_sign": {"agree": 1, "disagree": 0, "too_close_to_tell": 1}, "on_each_pair's_order": {"agree": 1, "disagree": 0}, "mean_difference": -0.02, "mean_absolute_difference_as_percent_of_the_mean_size": 0.6, "mean_absolute_difference_in_changes_between_members_as_percent_of_their_mean_size": 0.3}, "PBEsol against r²SCAN": {"on_each_member's_sign": {"agree": 1, "disagree": 0, "too_close_to_tell": 1}, "on_each_pair's_order": {"agree": 1, "disagree": 0}, "mean_difference": -0.185, "mean_absolute_difference_as_percent_of_the_mean_size": 5.9, "mean_absolute_difference_in_changes_between_members_as_percent_of_their_mean_size": 5.3}, "RPBE against r²SCAN": {"on_each_member's_sign": {"agree": 1, "disagree": 0, "too_close_to_tell": 1}, "on_each_pair's_order": {"agree": 1, "disagree": 0}, "mean_difference": 0.175, "mean_absolute_difference_as_percent_of_the_mean_size": 5.6, "mean_absolute_difference_in_changes_between_members_as_percent_of_their_mean_size": 5.0}}}]}